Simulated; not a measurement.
{"formula": "Gd6SeO12", "space_group": "R-3", "property": "band gap", "method": {"name": "HSE06, without phonons or spin–orbit coupling", "program": "dft", "known_error": "In our tests on 150 semiconductors to which it gave 1 to 4 eV, HSE06 missed the measured gap by 0.3 eV on average, and was up to about 1 eV too narrow in ionic ones."}, "notes": ["HSE06's band edges were sought on its k-mesh, at points where the ground state's bands lie at or near their edges, and where its own levels pointed to a narrower gap. So a place that symmetry doesn't fix is usually taken from those bands, and is only rough.", "HSE06 with spin–orbit coupling isn't set up here for magnets.", "Coordinates of k are in the reciprocal axes of the conventional cell.", "The remaining notes are on the crystal's structure and ground state.", "r²SCAN can choose the wrong magnetic order, or give one to a crystal that really has none."], "structure": {"cell": {"a": 9.813, "c": 9.425}, "sites": [["Gd", "18f", 0.0467, 0.2562, 0.6465], ["Se", "3a", 0, 0, 0], ["O", "18f", 0.0356, 0.2272, 0.4042], ["O", "18f", 0.0429, 0.1747, 0.8934]], "relaxed_in": "r²SCAN", "starting_structure": "a guess, made by putting other elements into another crystal's structure, and relaxing or resizing it with learned potentials"}, "values": {"band_gap_eV": 3.69, "gap_type": "indirect", "valence_top_at": "near k = (0.37, −0.34, 0.3)", "conduction_bottom_at": "Γ", "least_direct_gap_eV": 3.82, "least_direct_gap_at": "Γ", "band_gap_with_spin_orbit_eV": null}, "ground_state": {"method": "r²SCAN", "program": "dft", "energy_above_hull_meV_per_atom": 21, "band_gap_eV": 2.46, "magnetic_order": "antiferromagnetic"}, "run_times": {"this_property": ["HSE06 single point with band energies (19 atoms, 54 k-points, bands at 4 k-points, spin-polarised): 2.9 min on 16 vCPUs (Intel Xeon)."]}}